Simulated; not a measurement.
{"formula": "AuRh2Se4", "space_group": "Fd-3m", "property": "plasma frequency and Fermi velocity", "method": {"name": "r²SCAN", "program": "The DFT code and BoltzTraP2 26.3.1", "known_error": "In our tests on 28 metals, its plasma frequencies missed the measured ones by 13% in the median and were mostly too high, most of all in the magnets Fe and FeSn, at 1.7 and 2.6 times the measured."}, "notes": ["BoltzTraP2 interpolated the bands from 35 irreducible k-points. The sums over the Fermi surface are at 300 K, without spin–orbit coupling. The plasma frequency is Drude's, unscreened. All electrons are taken to have one mean free path λ, which isn't calculated. Correlations that make electrons heavier are left out."], "structure": {"origin_choice": 2, "cell": {"a": 10.532}, "sites": [["Au", "8a", 0.125, 0.125, 0.125], ["Rh", "16d", 0.5, 0.5, 0.5], ["Se", "32e", 0.2644, 0.2644, 0.2644]], "relaxed_in": "r²SCAN", "starting_structure": "a guess, made by putting other elements into another crystal's structure, and relaxing or resizing it with learned potentials"}, "values": {"plasma_frequency_eV": 2.19, "rms_fermi_velocity_1e5_m_per_s": 2.38, "resistivity_times_mean_free_path_1e-16_ohm_m2": 26.3}, "ground_state": {"method": "r²SCAN", "program": "dft", "energy_above_hull_meV_per_atom": 33, "magnetic_order": "none"}, "notes_on_the_results": {"notes": ["On their own k-mesh, these sums have 0.68 states per eV and atom at the Fermi level."]}, "run_times": {"this_property": ["r²SCAN single point with band energies, 2 runs (14 atoms, 6×6×6 k-mesh): 17 s (bands at 20 k-points) and 25 s (bands at 35 k-points) on 4 vCPUs (AMD EPYC).", "r²SCAN single point with band energies (14 atoms, 6×6×6 k-mesh, bands at 320 k-points): 1.7 min on 16 vCPUs (Intel Xeon).", "BoltzTraP2, band interpolation and Boltzmann transport, 2 runs (14 atoms, 5 bands): 3 s (20 irreducible k-points) and 3 s (35 irreducible k-points) on 4 vCPUs (AMD EPYC).", "Together these used 31 vCPU-minutes."]}}